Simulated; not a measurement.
{"formula": "NaLa(SeO4)2", "space_group": "P-1", "property": "band gap", "method": {"name": "HSE06, without phonons or spin–orbit coupling, but for the values that name the coupling", "program": "dft", "known_error": "In our tests on crystals other than halides to which it gave 4 to 6 eV, HSE06 missed 14 measured band gaps by 0.4 eV on average, nearly always too narrow, and 28 edges of absorption by as much, either way."}, "notes": ["Coordinates of k are in the reciprocal axes of the conventional cell."], "caution": "The crystal's structure or ground state is in some doubt; see the notes after the results.", "structure": {"cell": {"a": 6.675, "b": 7.19, "c": 7.44, "alpha": 81.03, "beta": 82.52, "gamma": 89.58}, "sites": [["Na", "2i", 0.0709, 0.1912, 0.2159], ["La", "2i", 0.3562, 0.6945, 0.3012], ["Se", "2i", 0.1331, 0.3146, 0.7176], ["Se", "2i", 0.4275, 0.7858, 0.7886], ["O", "2i", 0.0042, 0.8536, 0.3362], ["O", "2i", 0.0308, 0.5154, 0.2617], ["O", "2i", 0.2518, 0.2457, 0.8949], ["O", "2i", 0.2735, 0.7977, 0.9777], ["O", "2i", 0.2882, 0.7882, 0.6216], ["O", "2i", 0.3198, 0.3847, 0.5501], ["O", "2i", 0.4093, 0.0373, 0.2576], ["O", "2i", 0.4387, 0.4054, 0.1827]], "relaxed_in": "r²SCAN", "starting_structure": "a guess, made by putting other elements into another crystal's structure, and relaxing or resizing it with learned potentials"}, "values": {"band_gap_eV": 5.86, "gap_type": "indirect", "valence_top_at": "zone-boundary point k = (0.5, −0.5, 0)", "conduction_bottom_at": "Γ", "least_direct_gap_eV": 5.94, "least_direct_gap_at": "Γ", "band_gap_with_spin_orbit_eV": 5.86}, "ground_state": {"method": "r²SCAN", "program": "dft", "energy_above_hull_meV_per_atom": 6, "band_gap_eV": 4.56, "magnetic_order": "none"}, "notes_on_the_results": {"notes": ["Spin–orbit coupling doesn't change the gap in r²SCAN on this structure, and so is taken not to change HSE06's.", "The remaining notes are on the crystal's structure and ground state.", "The crystal lies 6 meV per atom above another structure of this formula, one built by analogy with a form of NaLaS₂O₈, in space group P-1 too but with its atoms arranged differently."]}, "run_times": {"this_property": ["HSE06 single point with band energies (24 atoms, 16 k-points, bands at 2 k-points): 33 s on 16 vCPUs (Intel Xeon).", "r²SCAN+SOC single point with band energies (24 atoms, 36 k-points, with a search for the band edges over many further k-points): 24 s on 16 vCPUs (Intel Xeon).", "Together these used 15 vCPU-minutes.", "Of these, the runs added for a study of the band edges with spin–orbit coupling (methods run: r²SCAN+SOC) used 6.4 vCPU-minutes.", "A calculation may also rest on runs that weren't added for it."]}}